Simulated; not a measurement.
{"formula": "Fr2LiInSb2", "space_group": "Ibam", "property": "Bader charges", "method": {"name": "r²SCAN+rVV10, with Bader's analysis of the density", "program": "our DFT code", "known_error": "In our tests on over 100 crystals, our DFT code's and VASP's mean charges of an element differed by 0.01 e in the median, and by about 0.3 e at most, in perchlorates, where our DFT code's match a calculation with all the electrons."}, "notes": ["A Bader charge is not an oxidation state: in a salt it's usually smaller, and in an alloy it also counts how the atoms share the space.", "Our own script averages the atoms' charges, and gives any maximum of the density on a bond between two like atoms of a non-metal or metalloid to those atoms.", "The values leave out spin–orbit coupling.", "The remaining notes are on the crystal's structure and ground state.", "Nearly all the compounds of Fr from which the hull is built are copies of like elements' compounds, so a missing competing phase is likelier than usual.", "Without spin–orbit coupling, a narrow gap in r²SCAN+rVV10 of a compound of Sb, Te, Hg or Tl can be too wide as well as too narrow.", "With spin–orbit coupling a gap in r²SCAN+rVV10 is usually too narrow, so it needn't be nearer the real one than the gap without."], "values": {"mean_charges_e": {"Fr": 0.68, "Li": 0.88, "In": 0.42, "Sb": -1.33}, "mean_basin_volumes_Å3": {"Fr": 45.7, "Li": 4.5, "In": 24.9, "Sb": 51.4}}, "structure": {"cell": {"a": 7.074, "b": 17.741, "c": 7.128}, "sites": [["Fr", "8j", 0.2383, 0.1753, 0], ["Li", "4a", 0, 0, 0.25], ["In", "4b", 0.5, 0, 0.25], ["Sb", "8j", 0.2382, 0.412, 0]], "relaxed_in": "r²SCAN+rVV10", "starting_structure": "a guess, made by putting other elements into another crystal's structure, with its cell estimated from like compounds, by learned potentials and a fit to DFT's volumes"}, "ground_state": {"method": "r²SCAN+rVV10", "program": "our DFT code", "energy_above_hull_meV_per_atom": 0, "magnetic_order": "none"}, "run_times": {"this_property": ["Our DFT code, r²SCAN+rVV10 single point with Bader charges (12 atoms, 120 k-points): 21 s on 16 vCPUs (Intel Xeon)."]}}